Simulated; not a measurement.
{"formula": "Rb2Li14Hf3O14", "space_group": "Immm", "property": "effective masses", "method": {"name": "r²SCAN without spin–orbit coupling or phonons, as the bare bands' conductivity masses, averaged over each edge's carriers at 300 K", "program": "The DFT code and BoltzTraP2 26.3.1", "known_error": "In our tests against HSE06 with spin–orbit coupling, r²SCAN's mean masses were 8% off for the electrons of 12 semiconductors and 13% off for the holes of nine, which were mostly too light."}, "notes": ["A carrier's mass is the harmonic mean over directions.", "The distance to the next band is the least at one k-point, among the states within 0.1 eV of the edge.", "Coordinates of k are in the reciprocal axes of the conventional cell.", "The remaining notes are on the crystal's structure and ground state.", "The gap in r²SCAN is typically 20 to 30% too narrow, by our tests."], "values": {"electron_mass_mₑ": 0.82, "electron_masses_by_direction_mₑ": {"along b": 0.66, "along c": 0.81, "along a": 1.1}, "electron_density_of_states_mass_mₑ": 0.8, "effective_density_of_conduction_states_at_300_K_per_cm3": 1.8e+19, "conduction_bottom_at": "Γ", "distance_to_the_next_conduction_band_eV": 0.27, "hole_mass_mₑ": 3.0, "hole_masses_by_direction_mₑ": {"along a": 1.2, "along b": 8.0, "along c": 17}, "hole_density_of_states_mass_mₑ": 4.9, "effective_density_of_valence_states_at_300_K_per_cm3": 2.7e+20, "valence_top_at": "zone-boundary point k = (0, 0, 1)", "distance_to_the_next_valence_band_eV": 0.0}, "structure": {"cell": {"a": 7.253, "b": 7.749, "c": 12.483}, "sites": [["Rb", "4e", 0.2719, 0, 0], ["Li", "4g", 0, 0.3445, 0], ["Li", "8l", 0, 0.3575, 0.2698], ["Li", "16o", 0.2272, 0.3412, 0.1357], ["Hf", "2c", 0.5, 0.5, 0], ["Hf", "4i", 0, 0, 0.2298], ["O", "4f", 0.2133, 0.5, 0], ["O", "8l", 0, 0.1787, 0.3727], ["O", "8l", 0, 0.2089, 0.1315], ["O", "8m", 0.2849, 0, 0.2461]], "relaxed_in": "r²SCAN", "starting_structure": "a guess, made by putting other elements into another crystal's structure, and relaxing or resizing it with learned potentials"}, "ground_state": {"method": "r²SCAN", "program": "dft", "energy_above_hull_meV_per_atom": 0, "magnetic_order": "none"}, "run_times": {"this_property": ["r²SCAN single point with band energies, 6 runs (33 atoms, 32 k-points): from 11 s (bands at 33 k-points) to 59 s (bands at 320 k-points) on 16 vCPUs (Intel Xeon), summing to 3.5 min.", "BoltzTraP2, band interpolation and Boltzmann transport (33 atoms, 10 bands, 490 irreducible k-points): 10 s on 4 vCPUs (AMD EPYC).", "Together these used 57 vCPU-minutes."]}}